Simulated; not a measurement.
{"formula": "MgZn2TeO6", "space_group": "C2/c", "property": "effective masses", "method": {"name": "r²SCAN without spin–orbit coupling or phonons, as the bare bands' conductivity masses, averaged over each edge's carriers at 300 K", "program": "The DFT code and BoltzTraP2 26.3.1", "known_error": "We have no test on bands as narrow as its holes', whose masses depend strongly on the functional, and whose real carriers often hop as small polarons, while in our tests the electrons' masses of 12 semiconductors were 8% off HSE06's."}, "notes": ["A carrier's mass is the harmonic mean over directions.", "The distance to the next band is the least at one k-point, among the states within 0.1 eV of the edge.", "Coordinates of k are in the reciprocal axes of the conventional cell.", "The remaining notes are on the crystal's structure and ground state.", "The gap in r²SCAN is typically 20 to 30% too narrow, by our tests."], "structure": {"cell": {"a": 9.642, "b": 8.989, "c": 5.307, "beta": 97.73}, "sites": [["Mg", "4e", 0, 0.0862, 0.25], ["Zn", "8f", 0.1866, 0.4026, 0.2977], ["Te", "4e", 0, 0.7377, 0.25], ["O", "8f", 0.1047, 0.2463, 0.0799], ["O", "8f", 0.1086, 0.0973, 0.6258], ["O", "8f", 0.1258, 0.406, 0.6387]], "relaxed_in": "r²SCAN", "starting_structure": "a guess, made by putting other elements into another crystal's structure, and relaxing or resizing it with learned potentials"}, "values": {"electron_mass_mₑ": 0.33, "electron_masses_by_direction_mₑ": {"at 2° from [10−1]": 0.31, "along b": 0.34, "at 29° from the normal to the ab plane": 0.35}, "electron_density_of_states_mass_mₑ": 0.32, "effective_density_of_conduction_states_at_300_K_per_cm3": 4.6e+18, "conduction_bottom_at": "Γ", "distance_to_the_next_conduction_band_eV": 2.14, "hole_mass_mₑ": 4.0, "hole_masses_by_direction_mₑ": {"at 19° from the normal to the bc plane": 1.9, "at 19° from c": 6.5, "along b": 16}, "hole_density_of_states_mass_mₑ": 13, "effective_density_of_valence_states_at_300_K_per_cm3": 1.1e+21, "valence_top_at": "near k = (0.11, 0.33, −0.31)", "distance_to_the_next_valence_band_eV": 0.0}, "ground_state": {"method": "r²SCAN", "program": "dft", "energy_above_hull_meV_per_atom": 0, "magnetic_order": "none"}, "run_times": {"this_property": ["r²SCAN single point with band energies, 5 runs (20 atoms, 48 k-points): from 8 s (bands at 78 k-points) to 22 s (bands at 258 k-points) on 16 vCPUs (AMD EPYC), summing to 73 s.", "r²SCAN single point with band energies (20 atoms, 48 k-points, bands at 1 k-point): 12 s on 4 vCPUs (AMD EPYC).", "BoltzTraP2, band interpolation and Boltzmann transport (20 atoms, 8 bands, 580 irreducible k-points): 7 s on 4 vCPUs (AMD EPYC).", "Together these used 21 vCPU-minutes."]}}